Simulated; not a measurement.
{"property": "nucleation of a metal on a surface: a small cluster, flat against heaped", "metal": "Ru", "atoms": 4, "substrate": "hydroxylated α-Al₂O₃(0001), with 15.3 bridging OH per nm²", "series": ["Ru clusters on hydroxylated α-Al₂O₃(0001), with 15.3 bridging OH per nm², by the number of atoms", "Clusters of 4 atoms on hydroxylated α-Al₂O₃(0001), with 15.3 bridging OH per nm², by the metal", "Clusters of 4 Ru atoms, by the substrate"], "slab": "The slab was cut from the bulk crystal, with 4 Al–O₃–Al layers, of which the lowest is held. Each outer Al was replaced by three H. Its back is bare and relaxed. Its cell has 154 atoms.", "method": "Plane-wave PAW DFT, with a dipole correction, a 2×2 k-mesh and 0.03 eV of Gaussian smearing, from which the energies are extrapolated to none. r²SCAN+rVV10 (cutoff 570 eV) chose the structures. PBEsol (510 eV) and rev-vdW-DF2 (510 eV) relaxed those again wherever they give a value, with no wider search. All are on r²SCAN+rVV10's lattice. HSE06+D3(BJ) (510 eV) gives single points on r²SCAN+rVV10's structures. In the DFT code each final energy had a search for lower electronic states with collinear spins, which doesn't try every magnetic order. There is no spin–orbit, zero-point or thermal term, and no vibrations were calculated. The free atom is in each method's lowest state, which needn't be the real atom's.", "search": "The learned potentials PET-MAD-S v1.6.0 and PET-OMat-S v1.0.0 (with D3) and a third one relaxed 470 random, grown and altered starts, and any that split or came within 4.3 Å of its periodic image was dropped. r²SCAN+rVV10 at 450 eV on a 1×1 k-mesh shifted off Γ began to relax 18 of their low structures, and went on with 5, of which 2 had the full settings. A potential also chose some of the relaxations' steps, but every structure here ends on DFT's own forces (at most 0.06 eV/Å, or 0.08 in the other relaxed methods).", "definitions": "A cluster is heaped if an atom sits on top of others, or stands over 1.2 Å above one and clearly further from the slab, so an upright one counts. Any other is called flat, and can be tilted, puckered or even three-dimensional. Either may be a saddle. One under which a bond of the slab has parted counts apart, as reacted. Reactions, alloying and defects weren't searched for. But for their difference, the energies are of the lower of flat and heaped, and a positive binding is a gain.", "known_errors": "This method missed our own marks against measurements. In r²SCAN+rVV10, dimers' binding on metals had a median error of 47% (0.09 eV; always guessing the measured median gives 34%), too strong in 6 of 14, with the right sign in 10 of 11 changes over 0.1 eV. Lone atoms' binding, nearly all on metals, had a median error of 26% (0.53 eV; always guessing the measured median gives 15%), too strong in 21 of 26, with the right sign in 48 of 62 changes over 0.1 eV. Whether the flat cluster of six is the lower gave the observed wetting in 50 of 59 pairs, and wrongly said 'wets' in 9 and 'does not wet' in 0, while guessing that metals alone are wetted gets 50. No nitride, silica or passivated face was among these. A search of twice the effort from another seed, on 25 random pairs of this sort, ended over 0.1 eV lower for 8 of 129 structures and as much higher for 1 (by at most 1.2 eV, or 11% of that one's binding against free atoms). It found 6 forms that the first hadn't, and missed 3. With a denser mesh (and a metal one layer thicker) or a wider sheet, the binding per atom of 12 clusters of four against free atoms moved by at most 0.09 eV (2%). Heaped less flat moved by at most 0.11 eV (10% of its mean size), but for one case whose new search missed the lowest heap, by 2.0 eV.", "doubts": ["Some of these results are doubtful; see the notes after them."], "note": "Its flat form's atoms differ in height by 0.9 Å, so that form isn't a level layer.", "energies_eV": {"heaped less flat, for the whole cluster (positive if flat is lower)": {"r²SCAN+rVV10": -0.29, "PBEsol": -0.46, "rev-vdW-DF2": -0.89, "HSE06+D3(BJ)": 0.05}, "binding per atom, against lone adatoms": {"r²SCAN+rVV10": 2.13, "PBEsol": 3.17, "rev-vdW-DF2": 2.88, "HSE06+D3(BJ)": 1.68}, "binding of the last atom, against a lone adatom": {"r²SCAN+rVV10": 3.03, "PBEsol": 5.05, "rev-vdW-DF2": 4.59}, "energy per atom over the bulk metal": {"r²SCAN+rVV10": 3.54, "PBEsol": 3.68, "rev-vdW-DF2": 3.45}, "binding per atom, against free atoms": {"r²SCAN+rVV10": 3.13, "PBEsol": 4.09, "rev-vdW-DF2": 3.71, "HSE06+D3(BJ)": 2.56}, "binding against two clusters, of 2 and 2 atoms": {"r²SCAN+rVV10": 3.32, "PBEsol": 4.37, "rev-vdW-DF2": 3.9, "HSE06+D3(BJ)": 2.57}}, "agreement_on_the_sign": {"heaped less flat, for the whole cluster (positive if flat is lower)": "too close to tell, as a value is within 0.05 eV of zero", "binding per atom, against lone adatoms": "all 4 methods agree"}, "changes_of_form": ["The methods' values for the flat cluster are of unlike magnetic states, whose atoms' moments sum to 7.9 μB in r²SCAN+rVV10, 3.8 μB in PBEsol, 7.8 μB in rev-vdW-DF2 and 7.9 μB in HSE06+D3(BJ)."], "structures_in_r²SCAN+rVV10": {"surface_cell_ang": [[12.58, 0.0], [-6.29, 10.89]], "flat": {"shape": "three-dimensional", "raised_atoms": 0, "distances_between_neighbours_ang": [2.31, 2.31, 2.32, 2.32, 2.84, 3.21], "each_atom's_nearest_in_the_slab_ang": ["H 2.34", "O 2.31, H 2.32, H 2.47", "H 2.31", "O 2.33, H 2.58, H 2.59"], "heights_over_the_clean_slab's_highest_atom_but_H_ang": [3.12, 2.26, 3.14, 2.26], "largest_move_of_a_slab_atom_but_H_ang": 0.13, "bader_charge_e": 0.11, "atoms'_Hirshfeld_moments_muB": [2.1, 1.9, 2.0, 1.9], "moment_of_the_cell_muB": 8.0, "highest_filled_and_lowest_empty_level_on_the_mesh_from_the_vacuum_eV": [-4.02, -3.25], "binding_within_the_cluster_lifted_off_and_frozen_eV": 10.2, "binding_of_that_frozen_cluster_to_the_slab_eV": 2.05, "distance_to_its_periodic_image_ang": 9.5, "atoms_from_its_middle_ang": ["Ru -0.41 -1.37 0.42", "Ru 1.54 -0.46 -0.43", "Ru 0.40 1.35 0.45", "Ru -1.53 0.47 -0.44"], "nearest_slab_atoms_ang": ["O 2.34 -0.57 -2.60", "H 0.67 1.37 -1.85", "H -0.13 -1.13 -1.89", "O -2.12 0.99 -2.63", "H -1.38 1.62 -2.76", "H 3.09 0.07 -2.64", "H -2.46 -1.92 -1.86", "O -0.23 -1.02 -2.86", "O 0.65 1.46 -2.83", "H -3.45 2.77 -1.84", "H 1.92 -3.48 -1.85", "Al -1.78 -0.56 -3.63", "O -2.88 -1.66 -2.69"]}, "heaped": {"shape": "planar", "raised_atoms": 2, "distances_between_neighbours_ang": [2.23, 2.23, 2.23, 2.28, 3.16, 3.18], "each_atom's_nearest_in_the_slab_ang": ["O 2.28, H 2.48, H 2.60", "O 2.22", "H 4.23", "H 4.15"], "heights_over_the_clean_slab's_highest_atom_but_H_ang": [2.23, 2.17, 4.4, 4.46], "largest_move_of_a_slab_atom_but_H_ang": 0.12, "bader_charge_e": -0.02, "atoms'_Hirshfeld_moments_muB": [-1.4, 0.6, 2.0, -1.1], "moment_of_the_cell_muB": 0.0, "highest_filled_and_lowest_empty_level_on_the_mesh_from_the_vacuum_eV": [-3.72, -2.85], "binding_within_the_cluster_lifted_off_and_frozen_eV": 10.33, "binding_of_that_frozen_cluster_to_the_slab_eV": 2.21, "distance_to_its_periodic_image_ang": 10.3, "atoms_from_its_middle_ang": ["Ru -1.15 -0.03 -1.08", "Ru 1.08 0.02 -1.15", "Ru 1.17 0.03 1.08", "Ru -1.10 -0.02 1.14"], "nearest_slab_atoms_ang": ["O 1.30 0.11 -3.36", "O -1.31 -0.32 -3.33", "H -0.25 1.82 -2.48", "H 2.03 0.76 -3.44", "H -0.90 -1.21 -3.38", "H 0.67 -2.61 -2.43", "H 3.26 -1.76 -2.45", "H -3.64 -1.30 -2.46", "O -0.43 2.09 -3.40", "H -1.65 -2.68 -3.02", "H 2.39 2.82 -2.46"]}}, "states_in_HSE06+D3(BJ)": {"flat": {"moment_of_the_cell_muB": 8.0, "highest_filled_and_lowest_empty_level_on_the_mesh_from_the_vacuum_eV": [-4.12, -2.82]}, "heaped": {"moment_of_the_cell_muB": 0.0, "highest_filled_and_lowest_empty_level_on_the_mesh_from_the_vacuum_eV": [-3.89, -2.49]}, "clean slab": {"band_edges_from_the_vacuum_on_a_3x3_mesh_through_Gamma_eV": [-6.32, -0.63]}, "D3's_part_of_heaped_less_flat_which_can_jump_with_coordination_eV": 0.32}, "lone_adatom": {"binding_against_the_free_atom_eV": {"r²SCAN+rVV10": 1.01, "PBEsol": 0.92, "rev-vdW-DF2": 0.83, "HSE06+D3(BJ)": 0.88}, "in_r²SCAN+rVV10": {"each_atom's_nearest_in_the_slab_ang": ["O 2.36, O 2.38, H 2.40, H 2.61"], "heights_over_the_clean_slab's_highest_atom_but_H_ang": [2.0], "largest_move_of_a_slab_atom_but_H_ang": 0.12, "bader_charge_e": 0.0, "atoms'_Hirshfeld_moments_muB": [3.7], "moment_of_the_cell_muB": 4.0, "highest_filled_and_lowest_empty_level_on_the_mesh_from_the_vacuum_eV": [-3.62, -2.26]}}, "free_atom's_unpaired_electrons": {"r²SCAN+rVV10": 4.0, "PBEsol": 4.0, "rev-vdW-DF2": 4.0, "HSE06+D3(BJ)": 4.0}, "bulk_metal_cohesive_energy_eV": {"r²SCAN+rVV10": 6.67, "PBEsol": 7.77, "rev-vdW-DF2": 7.16}, "clean_slab_in_r²SCAN+rVV10": {"band_edges_from_the_vacuum_on_a_3x3_mesh_through_Gamma_eV": [-5.57, -0.57]}, "other_runs": "Those of the lone adatom, the clean slab and the other references are in this pair's record of two atoms, and each smaller cluster's in its own.", "notes_on_the_results": {"doubts": ["With 1 Ru a reacted structure lies lower in r²SCAN+rVV10, so the intact ones that the energies use are only metastable."]}, "run_times": ["relaxations with a learned potential, and not DFT, 4 runs (158 atoms): 1 to 34 s each on one shared H100.", "search for a cluster's structures on the learned potential PET-MAD-S v1.6.0 (158 atoms): 1,400 s on 8 vCPUs (AMD EPYC).", "search for a cluster's structures on the learned potential PET-OMat-S v1.0.0 (158 atoms): 1,575 s on 8 vCPUs (AMD EPYC).", "r²SCAN+rVV10 points of a first look at a cluster (first steps chosen on PET-MAD-S v1.6.0, corrected to them), in the DFT code, 9 runs (158 atoms): 315 to 782 s each on 8 vCPUs (AMD EPYC, Intel Xeon).", "r²SCAN+rVV10 points of a first look at a cluster (first steps chosen on PET-OMat-S v1.0.0, corrected to them), in the DFT code, 3 runs (158 atoms): 383 to 909 s each on 8 vCPUs (AMD EPYC).", "r²SCAN+rVV10 points of a first look at a cluster, in the DFT code, 6 runs (158 atoms): 539 to 916 s each on 8 vCPUs (Intel Xeon).", "r²SCAN+rVV10 points that relax a cluster (first steps chosen on PET-MAD-S v1.6.0, corrected to them), in the DFT code, 2 runs (158 atoms): 660 to 699 s each on 8 vCPUs (Intel Xeon).", "r²SCAN+rVV10 points that relax a cluster, in the DFT code, 2 runs (158 atoms): 182 to 1,997 s each on 8 vCPUs (AMD EPYC, Intel Xeon).", "r²SCAN+rVV10 points that relax a cluster (first steps chosen on PET-OMat-S v1.0.0, corrected to them), in the DFT code (158 atoms): 461 s on 8 vCPUs (Intel Xeon).", "r²SCAN+rVV10 points that relax a cluster, with the search for lower states (first steps chosen on PET-MAD-S v1.6.0, corrected to them), in the DFT code (158 atoms): 1,473 s on 16 vCPUs (AMD EPYC).", "r²SCAN+rVV10 points that relax a cluster, with the search for lower states, in the DFT code (158 atoms): 1,061 s on 16 vCPUs (AMD EPYC).", "PBEsol points that relax a cluster, with the search for lower states (first steps chosen on PET-MAD-S v1.6.0, corrected to them), in the DFT code (158 atoms): 1,379 s on 16 vCPUs (Intel Xeon).", "rev-vdW-DF2 points that relax a cluster, with the search for lower states (first steps chosen on PET-MAD-S v1.6.0, corrected to them), in the DFT code (158 atoms): 2,692 s on 16 vCPUs (Intel Xeon).", "HSE06+D3(BJ) single point of a cluster on its slab, with the search for lower states, in the DFT code, 2 runs (158 atoms): 150 to 245 s each on one H200.", "r²SCAN+rVV10 single points of a cluster lifted off its slab, with the search for lower states, in the DFT code, 2 runs (4 atoms): 243 to 805 s each on 8 vCPUs (AMD EPYC, Intel Xeon).", "PBEsol points that relax a cluster, with the search for lower states, in the DFT code (158 atoms): 1,208 s on 16 vCPUs (Intel Xeon).", "rev-vdW-DF2 points that relax a cluster, with the search for lower states, in the DFT code (158 atoms): 611 s on 16 vCPUs (AMD EPYC)."]}